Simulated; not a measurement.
{"formula": "Ga2AlSb3", "space_group": "I-4m2", "property": "surface energy and band edges", "of": {"face": "(1 0 1)", "terminations": ["Sb, with Ga at 0.35 Å, Sb at 1.41 Å and Ga at 1.76 Å beneath it as cut", "Al, with Sb at 0.36 Å beneath it as cut"]}, "method": {"name": "r²SCAN+rVV10 on a slab", "program": "dft"}, "notes": ["The cut breaks 4.9 Ga–Sb (2.65 Å) and 2.4 Al–Sb (2.66 Å) bonds per nm², for the two new faces together.", "The slab's two sides differ, so its energy and stress are their means, and any pair of numbers is in the order of the terminations.", "The slab is bare and stoichiometric. A learned potential (PET-OMat) chose its cut.", "The values leave out spin–orbit coupling.", "The remaining notes are on the crystal's structure and ground state.", "Without spin–orbit coupling, a narrow gap in r²SCAN+rVV10 of a compound of Sb, Te, Hg or Tl can be too wide as well as too narrow.", "With spin–orbit coupling a gap in r²SCAN+rVV10 is usually too narrow, so it needn't be nearer the real one than the gap without."], "caution": "Some of these results are doubtful; see the notes after them.", "values": {"mean_surface_energy_J_per_m2": null, "ionisation_energy_eV": null, "electron_affinity_eV": null}, "structure": {"cell": {"a": 4.329, "c": 18.37}, "sites": [["Ga", "4e", 0, 0, 0.3328], ["Al", "2a", 0, 0, 0], ["Sb", "2c", 0, 0.5, 0.25], ["Sb", "4f", 0, 0.5, 0.584]], "relaxed_in": "r²SCAN+rVV10", "starting_structure": "a guess, made by putting other elements into another crystal's structure, and relaxing or resizing it with learned potentials", "slab": {"atoms": 36, "thickness_A": 25.3, "surface_cell": {"a": 4.33, "b": 9.68, "gamma": 102.9}}}, "ground_state": {"method": "r²SCAN+rVV10", "program": "dft", "energy_above_hull_meV_per_atom": 3, "magnetic_order": "none"}, "notes_on_the_results": {"notes": ["As cut, the slab has an electric field inside, from a polar cut or from charge that passes between its sides, and it wasn't relaxed. Another termination of this face needn't have one. Such a field tilts a slab's levels, and makes its energy depend on its thickness. So its figures are unreliable, and none is given as a value."], "on_the_method": {"known_error": "None applies, since it gives no value."}}, "run_times": {"this_property": ["The learned potential PET-OMat, first guess at the structure, which DFT may not use (6 atoms): 15 s on 4 vCPUs (Intel Xeon).", "The learned potential PET-OMat, screening and relaxations of candidate slabs, 4 runs (at most 128 atoms): from 28 s (1 face) to 2.9 min (13 faces) on 16 vCPUs, summing to 5.0 min.", "r²SCAN+rVV10 relaxation in a fixed cell, 6 runs (cell with vacuum): from 20 s (24 atoms, 16 k-points, 4 steps) to 2.1 min (48 atoms, 12 k-points, 5 steps) on 16 vCPUs (AMD EPYC), summing to 5.2 min.", "r²SCAN+rVV10 single point, 16 runs: from 10 s (6 atoms, 224 k-points) to 3.4 min (36 atoms, 78 k-points, cell with vacuum) on 16 vCPUs (AMD EPYC), summing to 14 min.", "r²SCAN+rVV10 single point, 5 runs: from 19 s (6 atoms, 168 k-points) to 1.9 min (6 atoms, 1,248 k-points) on 4 vCPUs (AMD EPYC), summing to 3.7 min.", "r²SCAN+rVV10 single point with band energies, 3 runs (cell with vacuum): from 50 s (36 atoms, 25 k-points, bands at 20 k-points) to 1.9 min (48 atoms, 15 k-points, bands at 14 k-points) on 16 vCPUs (AMD EPYC), summing to 4.3 min.", "r²SCAN+rVV10 single point with band energies (6 atoms, 147 k-points, bands at 1 k-point): 8 s on 4 vCPUs (AMD EPYC).", "HSE06 single point with band energies (6 atoms, 147 k-points, bands at 3 k-points): 38 s on 16 vCPUs (AMD EPYC).", "HSE06 single point, 3 runs (cell with vacuum): from 6.7 min (24 atoms, 9 k-points) to 26 min (30 atoms, 6 k-points) on 16 vCPUs (AMD EPYC), summing to 42 min.", "Together these used 19 vCPU-hours.", "These runs were for 5 cuts of its faces together."]}}